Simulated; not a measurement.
{"formula": "Rb5InS4", "space_group": "P2_1/m", "property": "Bader charges", "method": {"name": "r²SCAN+rVV10, with Bader's analysis of the density", "program": "our DFT code", "known_error": "In our tests on over 100 crystals, our DFT code's and VASP's mean charges of an element differed by 0.01 e in the median, and by about 0.3 e at most, in perchlorates, where our DFT code's match a calculation with all the electrons."}, "notes": ["A Bader charge is not an oxidation state: in a salt it's usually smaller, and in an alloy it also counts how the atoms share the space.", "Our own script averages the atoms' charges, and gives any maximum of the density on a bond between two like atoms of a non-metal or metalloid to those atoms.", "The remaining notes are on the crystal's structure and ground state.", "The gap in r²SCAN+rVV10 is typically 20 to 30% too narrow, by our tests."], "structure": {"cell": {"a": 7.315, "b": 9.998, "c": 9.121, "beta": 92.39}, "sites": [["Rb", "2a", 0, 0, 0], ["Rb", "2e", 0.0594, 0.25, 0.4831], ["Rb", "2e", 0.3039, 0.25, 0.8598], ["Rb", "4f", 0.3359, 0.5375, 0.3356], ["In", "2e", 0.6568, 0.25, 0.1899], ["S", "2e", 0.3172, 0.25, 0.2017], ["S", "2e", 0.7402, 0.25, 0.9258], ["S", "4f", 0.2204, 0.5406, 0.6844]], "relaxed_in": "r²SCAN+rVV10", "starting_structure": "a guess, made by putting other elements into another crystal's structure, and relaxing or resizing it with learned potentials"}, "values": {"mean_charges_e": {"Rb": 0.79, "In": 1.27, "S": -1.3}, "mean_basin_volumes_Å3": {"Rb": 29.2, "In": 20.2, "S": 40.3}}, "ground_state": {"method": "r²SCAN+rVV10", "program": "our DFT code", "energy_above_hull_meV_per_atom": 18, "magnetic_order": "none"}, "run_times": {"this_property": ["Our DFT code, r²SCAN+rVV10 single point with Bader charges (20 atoms, 60 k-points): 14 s on 16 vCPUs (Intel Xeon)."]}}